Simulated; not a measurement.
{"series": "Defects on a site of Ge in germanium, at the charge -2", "what_changes": "the guest", "about": "These values are gathered from the members' own records, and the series may have further members that aren't given here. A pair of members is compared in the methods that have both. The methods disagree on it if two put it in opposite orders, each by more than any stated margin, and it's otherwise too close to tell if one is within that margin. Signs are counted likewise. A percentage is null where the mean size is within the margin. Agreement between methods doesn't show that they're right.", "quantities": [{"quantity": "the relaxation volume with the Fermi level tied to the valence band's edge, in Å³", "methods_and_checks": ["Plane-wave PAW DFT, from supercells' stresses, with each method on its own lattice. Against measurements, and as a share of their mean size, HSE06 missed the volumes of 12 dopants in Si, Ge, GaAs and diamond by 20% on average, the pressure shifts of 16 levels in Si, Ge, GaAs and InP by 19%, and the traceless dipoles of 6 defects in Si and diamond by 26%, with every clear sign right. Most of those levels' shifts are largely the band's own. No other host was checked, and so no oxide or nitride."], "members": [{"member": "Be on a site of Ge", "HSE06": -9.8, "DD-r²SCAN": -9.7, "r²SCAN": -10.1}, {"member": "Cd on a site of Ge", "note": "This volume may depend on the supercell."}, {"member": "Co on a site of Ge", "note": "This volume may depend on the supercell."}, {"member": "Cr on a site of Ge", "note": "This volume may depend on the supercell."}, {"member": "Cu on a site of Ge", "note": "This volume may depend on the supercell."}, {"member": "Fe on a site of Ge", "note": "This volume may depend on the supercell."}, {"member": "Hg on a site of Ge", "note": "This volume may depend on the supercell."}, {"member": "Mg on a site of Ge", "note": "This volume may depend on the supercell."}, {"member": "Mn on a site of Ge", "note": "This volume may depend on the supercell."}, {"member": "Ni on a site of Ge", "note": "This volume may depend on the supercell."}, {"member": "O on a site of Ge", "note": "This volume may depend on the supercell."}, {"member": "Zn on a site of Ge", "note": "This volume may depend on the supercell."}, {"member": "a vacancy of Ge", "note": "This volume may depend on the supercell."}]}]}